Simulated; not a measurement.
{"material": "Fm-3m Th(110) on F-43m LuNiSb(110)", "family": "metals on semiconductors and insulators", "design": {"substrate": "LuNiSb", "film": "Th", "fit": 1}, "method": "One abrupt interface between two stoichiometric slabs in vacuum, at 0 K, with the film strained to the substrate. Indices are on the axes of each space group's standard setting. Each crystal was relaxed beforehand in r²SCAN+rVV10 in VASP. The learned potential PET-MAD ranked its faces and endings, and with D3 chose the arrangement, and but for magnetic metals and some other magnets set the film's thinning and inner displacements and each slab's far face, which DFT holds as they are. r²SCAN+rVV10 in our DFT code (PAW, 480 eV, dipole correction) relaxed up to 6 Å on each side of the interface, and the same atoms of each slab alone, for up to three pairs of endings. The values are those of the pair with the highest work of separation less the cost of its two cuts, which is the potential's less what the bare slabs gain in DFT. Band edges are those of the unstrained bulk crystals in HSE06, plus any spin–orbit shift from r²SCAN in VASP, lined up by the atoms' potentials in each slab's middle, and followed to the interface along any field there.", "check_against_measurements": {"summary": "The barriers were compared with published measurements on 249 pairs, whatever face was measured and with a pair's two barriers related by its measured gap, and were 0.45 eV off for electrons and 0.53 for holes (root mean square), with the largest misses on wide gaps. Their differences between two substrates under one metal beat predicting none, though for electrons only narrowly without the gaps of over 5 eV, but those between two metals on one substrate didn't: they were 0.44 eV off against 0.38, though 70% of those measured at 0.2 eV or more had the right sign. The works were compared with those of 62 pairs, mostly from liquid drops on ceramics or glass and then raised by 28% (the median by which the solid metals' calculated surface energies exceed their liquids' measured surface tensions), and were 0.76 J/m² too high on average, most of all on nitrides, SiC and diamond, and their differences were worse than predicting none (1.04 against 0.54 J/m²). The dipole is unchecked. Where two metals' barriers were calculated to differ by 0.65 eV or more, the measured difference was typically a third of that, so a ranking of metals is the calculation's, and may not hold in real contacts. The 25 electron barriers that were calculated at 0.6 eV or less, with 1.5 eV or more for holes, were 0.5 eV too low on average. About a fifth of the library was added after this comparison: most of its magnets, ordered alloys and semimetals, every crystal of over 24 atoms, and those with Pr, Nd or a noble gas. Eleven electron barriers with those metals, seven of them Cr's, were then 0.77 eV off, or 0.43 without Cr on BN, which was 2.2 eV too low. Three more were stopped unfinished.", "properties": {"electron barrier": {"bar": "missed, with an error in a change of substrate of 0.63 eV, against a bar of 0.40 and 1.31 for predicting no change", "least_change_taken_as_resolved": "0.65 eV"}, "hole barrier": {"bar": "missed, with an error in a change of substrate of 0.80 eV, against a bar of 0.40 and 1.71 for predicting no change", "least_change_taken_as_resolved": "0.8 eV"}}, "failed": {"a barrier's change between two metals on one substrate": "an error of 0.44 eV, against a bar of 0.40 and 0.38 for predicting no change", "work of separation": "an error in a change of 1.04 J/m², against a bar of 0.45 and 0.54 for predicting no change"}}, "known_limit": "Against measurements of liquid metals on crystals with a gap, this method's works of separation did worse than predicting no change. They are those of ideal, clean faces, and can be many times the measured ones, above all on diamond, SiC and nitrides. Where our DFT code holds a lanthanide's 4f shell in the core, it uses pslibrary's PAW files with an added f projector. That projector was set by agreement with VASP, so a repeat in VASP isn't wholly independent.", "warnings": ["The 4f electrons of Lu are held in the core, as for a trivalent atom, by pslibrary's PAW files with an added f projector that was set by agreement with VASP.", "Nothing tests how far the two crystals would react in time, or whether this interface could be grown. Other faces, endings or oxygen contents can give very different values."], "substrate": {"formula": "LuNiSb", "space_group": "F-43m", "lattice_lengths_A": [6.199, 6.199, 6.199], "face": "(110)", "cells_in_the_ending": 1, "outer_planes_before_relaxing": "LuNiSb, LuNiSb at 2.2 Å", "on_the_relaxed_bare_face": "each element's outermost atom lies at a depth of 0.0 Å for Sb, 0.1 Å for Lu and 0.3 Å for Ni", "hse06_gap_eV": 0.34, "r2scan_rvv10_gap_without_spin_orbit_coupling_eV": 0.32, "spin_orbit_coupling_included": true, "bare_ionisation_energy_eV": 3.83, "bare_electron_affinity_eV": 3.48}, "film": {"formula": "Th", "space_group": "Fm-3m", "lattice_lengths_A": [5.022, 5.022, 5.022], "face": "(110)", "cells_in_the_ending": 1, "outer_planes_before_relaxing": "Th, Th at 1.8 Å", "note": "The lattice lengths are the unstrained crystal's, and the bare levels the strained film's.", "bare_work_function_eV": 3.18}, "fit": "3 cells of Th(110) on 2 of LuNiSb(110), with [1-1-2] along [001], in 54.3 Å² and 87 atoms; the film is strained by +0.8% and +0.8% in the plane and +0.8% along its normal", "values": {"electron_barrier_eV": 0.22, "hole_barrier_eV": 0.13, "work_of_separation_J_per_m2": 1.99, "shortest_distance_across_A": 2.8, "interface_dipole_eV": -0.52}, "standard_errors": {}, "definitions": {"electron_barrier_eV": "The substrate's conduction edge less the Fermi level.", "hole_barrier_eV": "The Fermi level less the substrate's valence edge.", "work_of_separation_J_per_m2": "The energy to part the interface into two relaxed slabs, with the film still strained.", "shortest_distance_across_A": "The shortest distance between an atom of the substrate and one of the film.", "interface_dipole_eV": "How far joining raises the film's levels against the substrate's, from where a common vacuum level puts them."}, "search": ["the learned potential PET-MAD, with D3's dispersion, relaxed 32 placings, and has a work of separation of 2.20 J/m² for this one", "LuNiSb ends, before relaxing and in one cell of its face, in LuNiSb, LuNiSb at 2.2 Å"], "other_endings": [], "bonding": "shortest distance across 2.80 Å (Th–Ni, the film's atom first); contacts within 1.17 times their covalent radii and 0.7 Å of both atoms' shortest: Th–Ni 11.0 per nm² at 2.80–3.72 Å, Th–Lu 7.4 per nm² at 3.12–3.83 Å, Th–Sb 9.2 per nm² at 3.12–3.57 Å", "structure": {"cell_A": [[0.0, 6.199, 0.0], [-8.766, 0.0, 0.0], [0.0, 0.0, 48.0]], "symbols": "Lu Ni Sb Lu Ni Sb Lu Ni Sb Lu Ni Sb Lu Ni Sb Lu Ni Sb Lu Ni Sb Lu Ni Sb Lu Ni Sb Lu Ni Sb Lu Ni Sb Lu Ni Sb Lu Ni Sb Lu Ni Sb Lu Ni Sb Lu Ni Sb Lu Ni Sb Lu Ni Sb Lu Ni Sb Lu Ni Sb Lu Ni Sb Lu Ni Sb Th Th Th Th Th Th Th Th Th Th Th Th Th Th Th Th Th Th Th Th Th", "substrate_atoms": 66, "positions_from_the_learned_potential_A": [[-4.38, 0.01, 6.86], [-2.19, 4.6, 7.01], [-4.38, 3.12, 6.77], [-2.19, 3.09, 9.04], [-4.38, 1.53, 9.06], [-2.19, 0.01, 9.05], [-4.38, 6.19, 11.25], [-2.19, 4.65, 11.24], [-4.38, 3.09, 11.25], [-2.19, 3.1, 13.43], [-4.38, 1.55, 13.43], [-2.19, 0.0, 13.43], [-4.38, 6.2, 15.62], [-2.19, 4.65, 15.62], [-4.38, 3.1, 15.62], [-2.19, 3.1, 17.82], [-4.38, 1.55, 17.82], [-2.19, 0.0, 17.82], [-4.38, 0.0, 20.01], [-2.19, 4.65, 20.01], [-4.38, 3.1, 20.01], [-2.19, 3.1, 22.2], [-4.38, 1.55, 22.2], [-2.19, 0.0, 22.2], [-4.37, 6.19, 24.38], [-2.2, 4.65, 24.39], [-4.39, 3.09, 24.39], [-2.2, 3.14, 26.56], [-4.38, 1.52, 26.56], [-2.22, 0.02, 26.65], [-4.56, 6.15, 28.9], [-2.19, 4.75, 29.01], [-4.33, 3.12, 28.67], [-8.77, 0.01, 6.86], [-6.57, 4.6, 7.01], [-0.0, 3.12, 6.77], [-6.57, 3.09, 9.04], [-0.0, 1.53, 9.06], [-6.57, 0.01, 9.05], [-0.0, 6.19, 11.25], [-6.57, 4.65, 11.24], [-0.0, 3.09, 11.25], [-6.57, 3.1, 13.43], [0.0, 1.55, 13.43], [-6.57, 0.0, 13.43], [0.0, 6.2, 15.62], [-6.57, 4.65, 15.62], [0.0, 3.1, 15.62], [-6.57, 3.1, 17.82], [0.0, 1.55, 17.82], [-6.57, 0.0, 17.82], [0.0, 0.0, 20.01], [-6.57, 4.65, 20.01], [0.0, 3.1, 20.01], [-6.57, 3.1, 22.2], [0.0, 1.55, 22.2], [-6.57, 0.0, 22.2], [-0.01, 6.19, 24.38], [-6.57, 4.65, 24.39], [-8.76, 3.1, 24.38], [-6.57, 3.12, 26.59], [-0.01, 1.55, 26.51], [-6.55, 0.01, 26.54], [-8.63, 0.06, 28.72], [-6.63, 4.55, 29.0], [-0.05, 3.11, 28.68], [-3.62, 0.99, 41.23], [-0.7, 2.02, 39.65], [-0.69, 5.11, 37.93], [-0.68, 2.0, 36.24], [-0.75, 4.9, 34.68], [-0.28, 1.64, 33.09], [-0.42, 4.73, 31.46], [-6.54, 3.05, 41.23], [-3.62, 4.08, 39.65], [-3.61, 0.97, 37.93], [-3.6, 4.07, 36.24], [-3.52, 1.09, 34.18], [-3.49, 4.29, 32.35], [-2.32, 1.65, 30.66], [-0.7, 5.12, 41.23], [-6.54, 6.15, 39.65], [-6.53, 3.04, 37.93], [-6.52, 6.13, 36.24], [-6.38, 3.19, 34.46], [-6.19, 5.91, 32.27], [-6.47, 2.61, 30.94]], "relaxed_positions_A": [[-4.38, 0.01, 6.86], [-2.19, 4.6, 7.01], [-4.38, 3.12, 6.77], [-2.19, 3.09, 9.04], [-4.38, 1.53, 9.06], [-2.19, 0.01, 9.05], [-4.38, 6.19, 11.25], [-2.19, 4.65, 11.24], [-4.38, 3.09, 11.25], [-2.19, 3.1, 13.43], [-4.38, 1.55, 13.43], [-2.19, 0.0, 13.43], [-4.38, 6.2, 15.62], [-2.19, 4.65, 15.62], [-4.38, 3.1, 15.62], [-2.19, 3.1, 17.82], [-4.38, 1.55, 17.82], [-2.19, 0.0, 17.82], [-4.38, 0.0, 20.01], [-2.19, 4.65, 20.01], [-4.38, 3.1, 20.01], [-2.19, 3.1, 22.2], [-4.38, 1.55, 22.2], [-2.19, 0.0, 22.2], [-4.37, 6.19, 24.39], [-2.19, 4.65, 24.39], [-4.39, 3.09, 24.39], [-2.18, 3.13, 26.56], [-4.39, 1.53, 26.56], [-2.22, 0.02, 26.64], [-4.53, 6.16, 28.87], [-2.16, 4.79, 29.02], [-4.3, 3.14, 28.66], [-8.77, 0.01, 6.86], [-6.57, 4.6, 7.01], [-0.0, 3.12, 6.77], [-6.57, 3.09, 9.04], [-0.0, 1.53, 9.06], [-6.57, 0.01, 9.05], [-0.0, 6.19, 11.25], [-6.57, 4.65, 11.24], [-0.0, 3.09, 11.25], [-6.57, 3.1, 13.43], [0.0, 1.55, 13.43], [-6.57, 0.0, 13.43], [0.0, 6.2, 15.62], [-6.57, 4.65, 15.62], [0.0, 3.1, 15.62], [-6.57, 3.1, 17.82], [0.0, 1.55, 17.82], [-6.57, 0.0, 17.82], [0.0, 0.0, 20.01], [-6.57, 4.65, 20.01], [0.0, 3.1, 20.01], [-6.57, 3.1, 22.2], [0.0, 1.55, 22.2], [-6.57, 0.0, 22.2], [-0.02, 6.19, 24.39], [-6.57, 4.65, 24.39], [-8.76, 3.1, 24.37], [-6.58, 3.12, 26.6], [-0.0, 1.54, 26.51], [-6.56, 0.01, 26.54], [-8.66, 0.09, 28.71], [-6.63, 4.57, 28.97], [-0.06, 3.1, 28.71], [-3.22, 0.9, 41.36], [-0.3, 1.93, 39.78], [-0.29, 5.02, 38.06], [-0.28, 1.91, 36.37], [-0.3, 4.98, 34.72], [-0.21, 1.86, 33.09], [-0.27, 4.8, 31.43], [-6.14, 2.97, 41.36], [-3.22, 3.99, 39.78], [-3.21, 0.89, 38.06], [-3.2, 3.98, 36.37], [-3.22, 0.95, 34.5], [-3.23, 4.16, 32.48], [-2.49, 1.55, 30.82], [-0.3, 5.03, 41.36], [-6.14, 6.06, 39.78], [-6.13, 2.95, 38.06], [-6.12, 6.05, 36.37], [-6.04, 2.93, 34.59], [-5.95, 5.96, 32.42], [-6.32, 2.65, 30.99]], "largest_force_eV_per_A": 0.078}, "run_times": ["structure search with the learned potential PET-MAD and D3 (87 atoms): 100 s on 16 vCPUs (Intel Xeon).", "r²SCAN+rVV10 potentials and edges of a bulk crystal in our DFT code (3 atoms): 5 s on 16 vCPUs (AMD EPYC).", "HSE06 band edges of a bulk crystal in our DFT code (3 atoms): 75 s on 16 vCPUs (AMD EPYC).", "r²SCAN+rVV10 relaxation of a slab in our DFT code, 4 runs (66 to 87 atoms): 476 to 5,834 s each on 16 vCPUs (AMD EPYC, Intel Xeon).", "r²SCAN+rVV10 single point of a slab in our DFT code, 3 runs (21 to 87 atoms): 60 to 3,534 s each on 16 vCPUs (AMD EPYC, Intel Xeon).", "r²SCAN+rVV10 relaxation of a slab in our DFT code (21 atoms): 225 s on 16 vCPUs (Intel Xeon)."]}